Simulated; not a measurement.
{"material": "amorphous Ge₁₉As₁₁Se₇₀", "family": "chalcogenide glasses", "design": {"Ge": 19, "As": 11, "Sb": 0, "Si": 0, "Ga": 0, "chalcogens": {"Se": 100}}, "nominal_atomic_percent": {"Ge": 19, "As": 11, "Se": 70.0}, "method": "One small cell of this glass, which a learned potential quenched from the melt. r²SCAN-D3 in the DFT code relaxed the atoms without spin, in a cell whose volume the potential had set, and HSE06 was run on the result. A gap lies between a cell's highest filled and lowest empty levels at Γ. The gap without tail states leaves about four orbitals per hundred atoms out of each band. The formation energy is from the elements' crystals, with no correction. The quench is many orders of magnitude faster than any real melt's, and the glass has no hydrogen or pores, so a deposited film may be denser or lighter. This composition may crystallise or unmix when it is really melted. In tests r²SCAN-D3 lowered the potential's resting cells by 20 to 75 meV/atom, so the potential's structures are approximate.", "check_against_measurements": "None of these values has been checked against measurements.", "atoms_in_the_cell": {"As": 8, "Ge": 15, "Se": 55}, "shows_crystalline_order": false, "formation_energy_ev_per_atom": -0.102, "r2scan_gap_ev": 0.741, "r2scan_gap_without_tail_states_ev": 1.603, "hse06_gap_ev": 1.052, "hse06_gap_without_tail_states_ev": 2.181, "relaxation": {"converged": true, "steps": 10, "energy_change_ev": -1.663, "largest_force_left_ev_per_angstrom": 0.049}, "structure_from_the_learned_potential": {"cubic_cell_side_angstrom": 13.606, "positions_angstrom": {"As": [[13.539, 7.737, 5.095], [11.995, 3.109, 13.123], [13.143, 4.911, 10.038], [5.272, 12.292, 10.139], [13.452, 8.942, 1.196], [8.219, 2.722, 11.14], [8.56, 8.802, 2.483], [5.815, 1.999, 3.622]], "Ge": [[3.341, 9.729, 6.369], [9.826, 1.65, 1.919], [5.962, 8.599, 0.272], [2.777, 9.498, 3.259], [0.287, 4.385, 6.354], [10.884, 6.792, 7.074], [4.887, 8.769, 9.554], [10.015, 4.556, 0.056], [8.766, 13.023, 4.505], [5.33, 13.035, 6.05], [7.989, 1.058, 7.794], [5.163, 1.198, 12.094], [2.456, 2.467, 0.556], [7.862, 7.458, 7.799], [13.602, 2.516, 3.063]], "Se": [[8.61, 3.694, 1.757], [7.129, 11.593, 5.462], [10.808, 11.721, 4.535], [5.645, 1.182, 7.62], [10.455, 13.456, 10.089], [1.983, 2.897, 11.832], [6.875, 9.53, 8.481], [3.07, 8.169, 8.131], [11.829, 10.135, 9.988], [4.654, 1.554, 0.793], [5.852, 3.195, 11.024], [8.166, 13.546, 2.262], [1.676, 6.18, 5.555], [0.19, 4.694, 2.135], [4.682, 8.971, 4.578], [4.254, 0.297, 4.111], [11.836, 2.989, 10.735], [1.809, 7.763, 2.021], [4.812, 3.871, 4.793], [12.744, 8.239, 7.314], [12.397, 8.387, 11.455], [1.048, 3.783, 8.545], [10.765, 11.604, 11.498], [4.171, 10.393, 11.147], [6.986, 7.129, 1.82], [3.643, 11.875, 7.316], [1.094, 2.448, 5.172], [11.227, 11.453, 2.234], [1.112, 5.089, 11.899], [6.151, 5.774, 7.753], [3.174, 11.088, 1.539], [2.516, 4.5, 1.773], [8.822, 3.011, 8.828], [11.389, 1.925, 3.703], [10.936, 6.713, 0.55], [5.508, 10.74, 1.325], [5.308, 6.754, 10.778], [7.752, 9.032, 12.34], [0.0, 11.249, 1.92], [9.194, 9.903, 0.374], [10.824, 1.037, 13.46], [9.695, 6.757, 9.139], [9.1, 7.705, 5.767], [6.793, 4.737, 5.714], [10.342, 7.155, 2.771], [8.661, 5.004, 11.791], [9.005, 1.465, 5.678], [6.761, 13.07, 11.934], [0.952, 0.936, 1.565], [4.223, 7.356, 12.809], [3.472, 0.204, 10.792], [1.219, 10.0, 5.093], [11.509, 4.639, 6.198], [0.686, 9.245, 12.542], [8.756, 12.595, 8.696]]}}, "structure_relaxed_by_dft": {"cubic_cell_side_angstrom": 13.606, "positions_angstrom": {"As": [[13.599, 7.933, 5.014], [12.086, 3.197, 13.023], [13.25, 5.049, 10.111], [5.232, 12.277, 10.064], [13.291, 8.919, 1.196], [8.06, 2.692, 11.072], [8.439, 8.504, 2.69], [5.488, 2.265, 3.51]], "Ge": [[3.434, 9.575, 6.422], [10.047, 1.61, 1.806], [5.824, 8.447, 0.392], [2.813, 9.618, 3.238], [0.31, 4.62, 6.356], [10.954, 7.016, 7.126], [4.869, 8.699, 9.699], [9.979, 4.518, 13.475], [8.868, 13.035, 4.514], [5.314, 13.122, 5.938], [8.037, 1.002, 7.659], [5.036, 1.267, 11.867], [2.648, 2.658, 0.709], [7.92, 7.254, 8.009], [0.059, 2.595, 3.147]], "Se": [[8.677, 3.515, 1.568], [7.177, 11.66, 5.438], [10.719, 11.495, 4.582], [5.683, 1.129, 7.654], [10.224, 13.319, 10.054], [2.071, 3.01, 12.004], [6.927, 9.333, 8.684], [3.208, 7.965, 8.112], [11.83, 10.367, 10.169], [4.854, 1.83, 0.645], [5.778, 3.106, 10.502], [8.454, 13.467, 2.203], [1.714, 6.321, 5.42], [0.204, 4.725, 2.12], [4.645, 8.818, 4.516], [4.044, 0.486, 4.229], [12.007, 3.051, 10.636], [1.672, 7.857, 2.157], [4.841, 4.289, 4.518], [12.799, 8.471, 7.254], [12.347, 8.436, 11.288], [1.17, 4.093, 8.512], [10.112, 11.493, 11.442], [4.125, 10.395, 11.126], [6.672, 7.01, 2.098], [3.766, 11.738, 7.251], [0.966, 2.563, 5.35], [11.207, 11.666, 2.222], [1.204, 5.213, 11.954], [6.408, 5.406, 7.925], [3.412, 11.173, 1.536], [2.566, 4.596, 2.065], [9.062, 2.759, 8.83], [11.497, 1.857, 3.702], [10.857, 6.664, 0.539], [5.689, 10.67, 1.405], [5.067, 6.716, 11.049], [7.648, 8.525, 12.501], [13.484, 11.244, 1.879], [8.781, 9.713, 0.583], [11.123, 1.017, 13.391], [9.955, 6.671, 9.227], [9.034, 7.811, 5.969], [6.887, 4.531, 5.784], [10.273, 6.892, 2.781], [8.454, 4.988, 11.718], [8.881, 1.559, 5.515], [6.698, 13.158, 11.823], [1.211, 1.062, 1.771], [3.925, 7.416, 12.982], [3.358, 0.11, 10.605], [1.29, 10.053, 5.195], [11.6, 5.012, 5.973], [0.653, 8.909, 12.603], [8.942, 12.472, 8.204]]}}, "run_times": ["a learned potential's quench at 0.5 K/ps in LAMMPS, 4 melts to a run, 4 runs (400 atoms): 4,490 to 4,668 s each on 4 vCPUs (AMD EPYC, Intel Xeon).", "a learned potential's quench of 6 small cells in LAMMPS (78 atoms): 162 s on 4 vCPUs (AMD EPYC).", "r²SCAN-D3 relaxation, 6 runs (77 to 82 atoms): 243 to 736 s each on 16 vCPUs (Intel Xeon).", "r²SCAN-D3 single point, 6 runs (77 to 82 atoms): 13 to 27 s each on 16 vCPUs (Intel Xeon).", "HSE06 single point, 6 runs (77 to 82 atoms): 36 to 71 s each on 16 vCPUs (Intel Xeon)."]}